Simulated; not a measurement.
{"title": "Ordered monolayers of R–OH (R = octyl) on bare rutile GeO₂(110)", "method": "Plane-wave PAW DFT in VASP 6.6.1, at 0 K with no vibrations. rev-vdW-DF2 relaxed the structures, and r²SCAN+rVV10, optB88-vdW and BEEF-vdW are single points on those. The three vdW-DFs use VASP's recommended PAW datasets at 500 eV, and r²SCAN+rVV10 harder ones at 600 eV. The single points have real-space projectors, a dipole correction and on a metal a finer mesh of k-points than the relaxations. Smearing is Gaussian, of 0.15 eV on a metal and otherwise 0.03, and energies are extrapolated to none. At each density, rigid molecules with extended chains were packed from random starts, the learned potential PET-MAD-S with D3 relaxed and varied the best of those, and DFT relaxed the lowest few. The free molecule is the lowest of up to four conformers, with its chain extended. A second search on the potential began from the lowest arrangements of the heads and their protons that it had found with ethyl tails.", "known_errors": "This kind of calculation missed our marks against measured monolayers, each of which was compared at its measured density, or else at the one with the lowest energy per molecule. For 33 layers the change of work function was off by 0.5 to 0.6 eV (69 to 87%, by the functional), mostly too negative, which is about as poor as guessing one value. Only 8 of those were measured from a clean face, and there rev-vdW-DF2 was off by 0.4 eV (56%). The tilts of 22 were off by 23° (109%), mostly too large. The thicknesses of 13 were off by 18%, and the densities of 18 by 19%, both mostly too small. The energies are unchecked. A second, harder search of 55 random layers found a packing over 0.1 eV lower for 3 of them, by up to 0.3 eV (16%). It moved their changes of work function, which depend strongly on the packing, by about 0.14 eV (12%) on average, and by up to 1.6 eV. Finer k-points moved 16 layers' energies by at most 0.02 eV (0.3% on average). The layer is a perfect crystal with at most three molecules in its cell, on a flat face. So small a cell can space the heads unevenly, which overstates a layer's crowding. A real layer has disordered chains, domains and pinholes, and may rebuild the face, as thiolates do on Cu, Ag and Au by binding adatoms. The search started from the stated form of the head, with acidic protons free to move, so another form may be lower. No barrier to forming the layer, or to its falling apart, was calculated. The energies leave out the entropy that a gas loses on binding, and any solvent, so they don't by themselves say which density forms. ", "face": {"name": "bare rutile GeO₂(110)", "made": "The slab was cut from the bulk crystal, with 4 trilayers, of which the lowest 2 are held. Its back is bare and relaxed. It keeps the lattice constants of r²SCAN+rVV10, and was relaxed again in each layer's own cell.", "caveat": "Binding on this face changes with the number of layers. On the bare slab, split water is bound about 0.1 eV (7%) more weakly than with five or six."}, "molecule": {"formula": "C₈H₁₈O", "smiles": "OCCCCCCCC", "R": "octyl"}, "equation": "R–OH → RO* + H*", "notation": "* marks what is on the face, and a negative energy is downhill from the clean face and the gas. The H* is on one of the face's anions. A tilt is from the face's normal, and the thickness runs from the clean face's highest atom to each molecule's highest, both other than H, and is averaged over the cell's molecules. The change of work function is that of the vacuum level over the face, against that under the slab. It leaves out band bending.", "layers": [{"molecules_per_nm²": 4.2, "area_per_molecule_Å²": 23.8, "molecules_in_the_cell": 3, "k_points": "2×3", "energy_of_the_equation_per_molecule_eV": {"rev-vdW-DF2": -1.88, "r²SCAN+rVV10": -2.09, "optB88-vdW": -2.21, "BEEF-vdW": -1.3}, "energy_per_area_in_rev-vdW-DF2_eV_per_nm²": -7.9, "change_of_work_function_eV": {"rev-vdW-DF2": -2.31, "r²SCAN+rVV10": -2.35, "optB88-vdW": -2.31, "BEEF-vdW": -2.26}, "tilt_of_each_tail_degrees": [43, 43, 45], "thickness_Å": 8.2, "gauche_bonds_within_the_cell's_tails": 0, "each_molecule's_bonds_to_the_face_Å": ["O–Ge 2.03", "O–Ge 1.96", "O–Ge 1.88"], "packings_relaxed_with_the_potential": 477, "DFT's_other_packings_above_it_eV_per_molecule": [0.03, 0.05], "notes_on_the_results": {"doubts": ["Protons moved as it relaxed. In each cell the molecules have given 2 to the face, where by the equation they give 3. The values are of the relaxed structure."]}}, {"molecules_per_nm²": 3.74, "area_per_molecule_Å²": 26.8, "molecules_in_the_cell": 2, "k_points": "2×3", "energy_of_the_equation_per_molecule_eV": {"rev-vdW-DF2": -2.03, "r²SCAN+rVV10": -2.23, "optB88-vdW": -2.35, "BEEF-vdW": -1.56}, "energy_per_area_in_rev-vdW-DF2_eV_per_nm²": -7.6, "change_of_work_function_eV": {"rev-vdW-DF2": -2.32, "r²SCAN+rVV10": -2.37, "optB88-vdW": -2.32, "BEEF-vdW": -2.28}, "tilt_of_each_tail_degrees": [48, 49], "thickness_Å": 7.9, "gauche_bonds_within_the_cell's_tails": 0, "each_molecule's_bonds_to_the_face_Å": ["O–Ge 1.92", "O–Ge 2.03"], "packings_relaxed_with_the_potential": 465, "DFT's_other_packings_above_it_eV_per_molecule": [0.01, 0.07], "notes_on_the_results": {"doubts": ["Protons moved as it relaxed. In each cell the molecules have given 1 to the face, where by the equation they give 2. The values are of the relaxed structure."]}}, {"molecules_per_nm²": 2.8, "area_per_molecule_Å²": 35.7, "molecules_in_the_cell": 1, "k_points": "3×3", "energy_of_the_equation_per_molecule_eV": {"rev-vdW-DF2": -2.1, "r²SCAN+rVV10": -2.31, "optB88-vdW": -2.42, "BEEF-vdW": -1.58}, "energy_per_area_in_rev-vdW-DF2_eV_per_nm²": -5.9, "change_of_work_function_eV": {"rev-vdW-DF2": -1.66, "r²SCAN+rVV10": -1.69, "optB88-vdW": -1.65, "BEEF-vdW": -1.6}, "tilt_of_each_tail_degrees": [60], "thickness_Å": 5.9, "gauche_bonds_within_the_cell's_tails": 0, "each_molecule's_bonds_to_the_face_Å": ["O–Ge 1.86"], "packings_relaxed_with_the_potential": 217, "DFT's_other_packings_above_it_eV_per_molecule": [0.1, 0.12]}], "between_the_densities": {"molecules_per_nm²_with_the_lowest_energy_per_molecule": {"rev-vdW-DF2": 2.8, "r²SCAN+rVV10": 2.8, "optB88-vdW": 2.8, "BEEF-vdW": 2.8}, "one_density_is_within_0.05_eV_of_the_lowest_in_every_method": true, "energy_of_each_added_molecule_eV": {"from 2.80 to 3.74 per nm²": {"rev-vdW-DF2": -1.8, "r²SCAN+rVV10": -2.0, "optB88-vdW": -2.1, "BEEF-vdW": -1.5}, "from 3.74 to 4.20 per nm²": {"rev-vdW-DF2": -0.7, "r²SCAN+rVV10": -0.9, "optB88-vdW": -1.0, "BEEF-vdW": 0.8}}, "note": "An added molecule's energy is a small difference between two layers, which magnifies their errors several times."}, "structure_of_one_layer": {"molecules_per_nm²": 4.2, "cell_Å": [[-10.619, 0.0, 0.0], [1.318, -6.722, 0.0], [0.0, 0.0, 42.0]], "atoms_Å": ["O -8.80 -2.52 1.00 held", "Ge -6.98 -5.04 2.46 held", "Ge -7.64 -1.68 2.07 held", "O -6.49 -3.26 2.16 held", "O -8.78 -0.10 2.16 held", "O -8.80 -2.52 3.44 held", "O -6.98 -5.04 4.26 held", "Ge -8.80 -2.52 5.28 held", "Ge -5.82 -4.20 5.51 held", "O -8.35 -0.69 5.39 held", "O -6.92 -2.67 5.39 held", "O -6.98 -5.04 6.68 held", "O -8.81 -2.50 7.27", "Ge -6.99 -5.03 8.65", "Ge -7.62 -1.66 8.48", "O -6.54 -3.22 8.54", "O -8.75 -0.13 8.60", "O -8.79 -2.55 9.67", "O -7.03 -4.99 10.58", "Ge -8.82 -2.49 11.45", "Ge -5.80 -4.17 11.80", "O -8.41 -0.71 11.65", "O -7.01 -2.66 11.81", "O -6.94 -5.12 13.07", "O -6.47 -0.84 1.00 held", "Ge -4.65 -3.36 2.46 held", "Ge -5.31 0.00 2.07 held", "O -4.17 -1.58 2.16 held", "O -5.14 -5.14 2.16 held", "O -6.47 -0.84 3.44 held", "O -4.65 -3.36 4.26 held", "Ge -6.47 -0.84 5.28 held", "Ge -3.49 -2.52 5.51 held", "O -4.71 -5.73 5.39 held", "O -4.60 -0.99 5.39 held", "O -4.65 -3.36 6.68 held", "O -6.47 -0.82 7.30", "Ge -4.66 -3.35 8.63", "Ge -5.32 0.01 8.55", "O -4.20 -1.53 8.56", "O -5.12 -5.17 8.61", "O -6.48 -0.86 9.80", "O -4.71 -3.30 10.49", "Ge -6.50 -0.83 11.81", "Ge -3.56 -2.51 11.79", "O -4.71 -5.72 11.72", "O -4.62 -0.93 11.84", "O -4.68 -3.34 12.97", "O -2.83 -5.88 1.00 held", "Ge -2.33 -1.68 2.46 held", "Ge -1.67 -5.04 2.07 held", "O -0.52 -6.63 2.16 held", "O -2.81 -3.46 2.16 held", "O -2.83 -5.88 3.44 held", "O -2.33 -1.68 4.26 held", "Ge -2.83 -5.88 5.28 held", "Ge -1.16 -0.84 5.51 held", "O -2.38 -4.05 5.39 held", "O -0.95 -6.03 5.39 held", "O -2.33 -1.68 6.68 held", "O -2.85 -5.86 7.32", "Ge -2.34 -1.67 8.66", "Ge -1.68 -5.04 8.55", "O -0.57 -6.58 8.56", "O -2.78 -3.49 8.61", "O -2.83 -5.89 9.79", "O -2.36 -1.62 10.57", "Ge -2.86 -5.85 11.70", "Ge -1.16 -0.76 11.80", "O -2.41 -4.03 11.65", "O -0.98 -5.97 11.75", "O -2.30 -1.71 13.05", "O -0.51 -4.20 1.00 held", "Ge -0.00 -0.00 2.46 held", "Ge 0.66 -3.36 2.07 held", "O -8.82 -4.95 2.16 held", "O -0.49 -1.78 2.16 held", "O -0.51 -4.20 3.44 held", "O -0.00 -0.00 4.26 held", "Ge -0.51 -4.20 5.28 held", "Ge -8.14 -5.88 5.51 held", "O -0.06 -2.37 5.39 held", "O -9.25 -4.35 5.39 held", "O -0.00 -0.00 6.68 held", "O -0.53 -4.20 7.29", "Ge -0.01 0.02 8.62", "Ge 0.63 -3.36 8.45", "O -8.85 -4.89 8.54", "O -0.47 -1.81 8.59", "O -0.48 -4.19 9.78", "O -0.05 0.08 10.49", "Ge -0.53 -4.14 11.74", "Ge -8.20 -5.88 11.81", "O -0.03 -2.32 11.70", "O -9.25 -4.24 11.90", "O 1.29 -6.69 12.99", "O -2.59 -5.73 13.71", "C -3.08 -6.12 15.01", "C -3.99 -5.04 15.56", "C -4.24 -5.12 17.07", "C -5.17 -4.00 17.52", "C -5.48 -3.98 19.02", "C -6.42 -2.84 19.39", "C -6.75 -2.76 20.88", "C -7.67 -1.58 21.22", "H -3.58 -7.09 14.89", "H -2.18 -6.26 15.65", "H -4.95 -5.07 15.02", "H -3.55 -4.06 15.33", "H -3.27 -5.05 17.61", "H -4.67 -6.10 17.35", "H -4.73 -3.03 17.22", "H -6.12 -4.08 16.95", "H -5.93 -4.95 19.32", "H -4.53 -3.90 19.59", "H -5.97 -1.88 19.07", "H -7.36 -2.94 18.82", "H -7.21 -3.70 21.21", "H -5.81 -2.67 21.46", "H -7.21 -0.63 20.92", "H -8.63 -1.67 20.68", "H -7.89 -1.53 22.29", "O -11.48 -3.89 13.65", "C -10.44 -3.66 14.63", "C -11.02 -3.53 16.03", "C -11.95 -2.33 16.30", "C -12.32 -2.23 17.78", "C -13.27 -1.08 18.14", "C -13.59 -1.04 19.64", "C -14.53 0.10 20.05", "C -14.82 0.13 21.55", "H -9.71 -4.48 14.58", "H -9.93 -2.71 14.36", "H -10.16 -3.46 16.72", "H -11.54 -4.47 16.30", "H -12.87 -2.41 15.69", "H -11.45 -1.40 15.97", "H -12.78 -3.18 18.10", "H -11.39 -2.13 18.38", "H -12.82 -0.12 17.84", "H -14.21 -1.18 17.57", "H -14.04 -2.01 19.94", "H -12.65 -0.97 20.22", "H -14.09 1.06 19.74", "H -15.48 0.01 19.49", "H -15.30 -0.80 21.88", "H -13.89 0.25 22.14", "H -15.48 0.97 21.81", "O -6.76 -0.58 13.66", "C -7.22 -1.71 14.41", "C -7.49 -1.37 15.87", "C -8.54 -0.28 16.09", "C -8.95 -0.19 17.56", "C -9.94 0.94 17.85", "C -10.32 1.06 19.32", "C -11.29 2.21 19.59", "C -11.67 2.36 21.07", "H -8.17 -2.09 13.98", "H -6.48 -2.53 14.35", "H -6.55 -1.11 16.38", "H -7.84 -2.31 16.34", "H -9.42 -0.46 15.46", "H -8.14 0.70 15.77", "H -9.40 -1.15 17.87", "H -8.05 -0.06 18.19", "H -9.50 1.90 17.50", "H -10.85 0.79 17.24", "H -10.76 0.11 19.67", "H -9.40 1.20 19.93", "H -10.85 3.15 19.23", "H -12.21 2.05 18.99", "H -12.09 1.42 21.46", "H -10.78 2.60 21.68", "H -12.41 3.16 21.22", "H -6.42 -5.90 13.48", "H -1.88 -4.99 13.83", "H -1.77 -2.48 13.46"]}, "run_times": ["rev-vdW-DF2 relaxation of a molecule in VASP, with the learned potential PET-MAD-S choosing the steps, 2 runs (27 atoms): 233 to 370 s each on 32 vCPUs (AMD EPYC).", "single points of a molecule in VASP, in rev-vdW-DF2, optB88-vdW, BEEF-vdW (27 atoms): 374 s on 32 vCPUs (AMD EPYC).", "single points of a molecule in VASP, in r²SCAN+rVV10 (27 atoms): 314 s on 32 vCPUs (Intel Xeon).", "search over packings with the learned potential PET-MAD-S and D3, 12 runs (90 to 177 atoms): 442 to 1,844 s each on 32 vCPUs (AMD EPYC, Intel Xeon).", "rev-vdW-DF2 relaxation in VASP, with the learned potential PET-MAD-S choosing the steps, 16 runs (72 to 177 atoms): 441 to 2,249 s each on 32 vCPUs (AMD EPYC, Intel Xeon).", "single points in VASP, in rev-vdW-DF2, optB88-vdW, BEEF-vdW, 5 runs (72 to 177 atoms): 804 to 2,368 s each on 32 vCPUs (AMD EPYC, Intel Xeon).", "single points in VASP, in r²SCAN+rVV10, 6 runs (48 to 177 atoms): 466 to 2,160 s each on 32 vCPUs (AMD EPYC, Intel Xeon).", "single points in VASP, in rev-vdW-DF2, with spin, 3 runs (75 to 177 atoms): 593 to 1,820 s each on 32 vCPUs (AMD EPYC, Intel Xeon).", "search over packings with the learned potential PET-MAD-S and D3, 6 runs (57 to 75 atoms): 193 to 556 s each on 16 vCPUs (AMD EPYC, Intel Xeon).", "rev-vdW-DF2 relaxation in VASP, with the learned potential PET-MAD-S choosing the steps, 3 runs (48 atoms): 533 to 883 s each on 16 vCPUs (AMD EPYC).", "single points in VASP, in rev-vdW-DF2, optB88-vdW, BEEF-vdW (48 atoms): 926 s on 16 vCPUs (AMD EPYC)."]}